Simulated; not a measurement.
{"material": "amorphous Si₇₄Al₁₈La₈ oxide", "family": "silicate, aluminate and oxynitride glasses", "design": {"Al": 18, "Mg": 0, "Sr": 0, "La": 8, "Y": 0, "Sc": 0, "Ta": 0, "Ti": 0, "nitrogen": 0}, "nominal_atomic_percent": {"Si": 25.78, "Al": 6.27, "La": 2.79, "O": 65.16}, "method": "One small cell of this glass, which a learned potential quenched from the melt. r²SCAN in the DFT code relaxed the atoms without spin, in a cell whose volume the potential had set, and HSE06 was run on the result. A gap lies between a cell's highest filled and lowest empty levels at Γ, so tail and defect states count. The formation energy is from the elements' crystals and O₂ and N₂ molecules, with no correction. The quench is many orders of magnitude faster than any real melt's, and the glass has no hydrogen or pores, so a deposited film may be denser or lighter. This composition may crystallise or unmix when it is really melted.", "check_against_measurements": "None of these values has been checked against measurements.", "atoms_in_the_cell": {"Al": 6, "La": 2, "O": 52, "Si": 20}, "shows_crystalline_order": false, "formation_energy_ev_per_atom": -2.974, "r2scan_gap_ev": 3.396, "hse06_gap_ev": 5.033, "relaxation": {"converged": true, "steps": 6, "energy_change_ev": -0.14, "largest_force_left_ev_per_angstrom": 0.056}, "structure_from_the_learned_potential": {"cubic_cell_side_angstrom": 10.569, "positions_angstrom": {"Al": [[6.065, 8.438, 4.369], [4.784, 10.432, 8.156], [1.393, 6.168, 8.397], [6.633, 3.03, 4.548], [1.784, 9.029, 7.134], [1.067, 3.202, 2.927]], "La": [[5.034, 4.855, 0.36], [4.874, 5.181, 6.479]], "O": [[3.238, 6.318, 7.856], [5.686, 7.108, 8.214], [2.357, 8.529, 1.182], [1.325, 4.922, 3.079], [9.644, 8.719, 3.482], [1.105, 10.242, 2.634], [7.074, 7.613, 3.277], [7.721, 8.859, 7.744], [4.486, 3.947, 8.682], [6.022, 0.151, 7.004], [6.17, 0.643, 1.293], [3.87, 4.763, 3.85], [2.187, 2.68, 9.462], [1.446, 2.605, 1.345], [3.897, 1.321, 8.094], [3.59, 8.991, 8.115], [2.392, 2.55, 3.945], [8.973, 6.301, 4.385], [6.972, 4.613, 5.126], [2.642, 9.025, 5.648], [1.564, 6.417, 10.142], [10.401, 0.411, 4.791], [7.842, 0.827, 9.83], [2.646, 7.077, 3.989], [4.023, 7.226, 10.163], [0.55, 4.68, 8.067], [9.241, 4.406, 6.325], [5.545, 9.999, 9.642], [8.106, 6.964, 9.449], [3.228, 6.047, 1.631], [8.495, 2.7, 0.913], [4.974, 2.847, 5.036], [8.891, 7.034, 1.607], [10.539, 2.283, 6.845], [3.613, 0.3, 1.841], [0.96, 7.633, 7.646], [10.376, 1.603, 10.016], [7.465, 8.958, 0.478], [7.233, 9.376, 5.202], [4.68, 2.664, 2.445], [8.878, 3.202, 8.746], [4.553, 9.058, 3.732], [9.19, 0.541, 2.412], [9.961, 2.943, 3.178], [7.602, 6.359, 6.811], [0.75, 10.398, 7.192], [6.508, 6.306, 0.704], [8.683, 0.478, 6.715], [4.895, 7.348, 5.436], [1.812, 0.278, 0.089], [4.51, 2.239, 0.014], [7.438, 2.308, 3.306]], "Si": [[7.349, 7.351, 8.084], [4.731, 1.356, 1.403], [10.21, 10.243, 3.361], [3.76, 2.531, 9.098], [8.796, 2.139, 2.449], [7.417, 10.042, 6.638], [2.214, 10.118, 1.476], [2.634, 7.125, 0.495], [10.272, 0.731, 6.398], [3.6, 8.195, 4.708], [6.789, 10.364, 0.005], [8.857, 2.104, 9.99], [7.743, 7.34, 0.468], [1.301, 1.83, 10.535], [3.874, 3.084, 3.836], [2.675, 5.716, 3.173], [4.119, 7.505, 8.561], [8.661, 7.437, 3.197], [9.998, 3.643, 7.562], [8.308, 5.474, 5.606]]}}, "structure_relaxed_by_dft": {"cubic_cell_side_angstrom": 10.569, "positions_angstrom": {"Al": [[6.084, 8.446, 4.355], [4.776, 10.433, 8.155], [1.346, 6.165, 8.351], [6.587, 3.081, 4.458], [1.726, 8.997, 7.062], [1.036, 3.231, 2.958]], "La": [[4.994, 4.839, 0.466], [4.957, 5.246, 6.527]], "O": [[3.249, 6.318, 7.824], [5.679, 7.113, 8.222], [2.373, 8.569, 1.154], [1.289, 4.953, 3.121], [9.64, 8.711, 3.464], [1.12, 10.235, 2.656], [7.069, 7.597, 3.249], [7.725, 8.844, 7.776], [4.545, 3.959, 8.773], [6.002, 0.094, 6.978], [6.193, 0.59, 1.315], [3.897, 4.769, 3.655], [2.247, 2.737, 9.526], [1.41, 2.623, 1.379], [3.936, 1.356, 8.129], [3.591, 8.986, 8.097], [2.391, 2.588, 3.954], [8.98, 6.32, 4.407], [7.0, 4.616, 5.107], [2.665, 9.034, 5.623], [1.515, 6.53, 10.068], [10.382, 0.385, 4.801], [7.873, 0.792, 9.845], [2.677, 7.079, 3.965], [4.019, 7.232, 10.155], [0.549, 4.628, 8.101], [9.239, 4.433, 6.364], [5.546, 10.026, 9.647], [8.087, 6.91, 9.47], [3.115, 6.061, 1.567], [8.519, 2.684, 0.917], [4.954, 2.945, 5.038], [8.894, 7.0, 1.609], [10.512, 2.274, 6.83], [3.607, 0.317, 1.865], [0.916, 7.57, 7.502], [10.408, 1.658, 9.962], [7.448, 8.915, 0.48], [7.283, 9.311, 5.219], [4.747, 2.604, 2.499], [8.833, 3.177, 8.74], [4.576, 9.064, 3.727], [9.229, 0.546, 2.405], [9.933, 2.961, 3.225], [7.557, 6.353, 6.812], [0.727, 10.384, 7.205], [6.498, 6.276, 0.762], [8.661, 0.47, 6.735], [4.903, 7.33, 5.414], [1.822, 0.325, 0.099], [4.559, 2.229, 0.059], [7.447, 2.269, 3.315]], "Si": [[7.346, 7.346, 8.105], [4.764, 1.325, 1.424], [10.217, 10.23, 3.365], [3.807, 2.54, 9.153], [8.817, 2.128, 2.453], [7.418, 10.005, 6.649], [2.209, 10.148, 1.477], [2.604, 7.17, 0.44], [10.251, 0.713, 6.406], [3.618, 8.201, 4.688], [6.806, 10.339, 0.01], [8.867, 2.086, 9.99], [7.732, 7.302, 0.488], [1.313, 1.875, 10.55], [3.865, 3.103, 3.812], [2.645, 5.734, 3.125], [4.107, 7.51, 8.553], [8.663, 7.435, 3.196], [9.981, 3.614, 7.578], [8.321, 5.485, 5.617]]}}, "run_times": ["a learned potential's quench at 7 K/ps in LAMMPS, 4 melts to a run, 4 runs (399 atoms): 3,759 to 4,385 s each on 4 vCPUs (AMD EPYC).", "a learned potential's quench of 6 small cells in LAMMPS (80 atoms): 222 s on 4 vCPUs (AMD EPYC).", "r²SCAN relaxation, 6 runs (78 to 80 atoms): 24 to 81 s each on 16 vCPUs (AMD EPYC, Intel Xeon).", "r²SCAN single point, 6 runs (78 to 80 atoms): 5 to 9 s each on 16 vCPUs (AMD EPYC, Intel Xeon).", "HSE06 single point, 6 runs (78 to 80 atoms): 10 to 30 s each on 16 vCPUs (AMD EPYC, Intel Xeon)."]}